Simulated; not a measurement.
{"reaction": "TiCpCl3 + GeH3 → TiCpCl2 + GeH3Cl", "what": "Abstraction in the gas: GeH3 takes Cl from Ti.", "abbreviations": {"Cp": "cyclopentadienyl, C5H5"}, "about": "One reaction of two uncharged molecules in the gas. The first is a precursor for atomic layer or chemical vapour deposition, a fragment of one or the product of its earlier exchanges, and the other a co-reactant, etchant, by-product or radical that it may meet. Such reactions run where doses overlap, and are only analogues of those on a surface. The reaction was listed by rule, so the same pair may react faster in another way, and its molecules may never have been made. Each is taken as a monomer, though some, such as BH3 and many of Al's, dimerise. Formulas show which atoms are joined, and no multiple bonds.", "method": {"program": "PySCF 2.15.1, in Gaussian basis sets with density fitting. Elements beyond Kr have scalar-relativistic core potentials, and lighter ones no relativity.", "search": "The learned potential OrbMol-v2 searched each molecule's shapes, conformers and spins. It sought the path from random guesses with the bonds half made, and by drawing the free molecules together, and followed each saddle down on both sides. Isomers of one complex are taken to interconvert freely.", "structures": "The lowest few forms of each molecule and the lowest path's saddles were relaxed in ωB97X-D3(BJ), in def2-TZVP with def2-SVP on C and H. So were that path's intermediates, and the reactants' complex and the deepest one where the potential binds them by over 34 kJ/mol, in one whole spin. That functional also gave the harmonic vibrations (by finite differences), the dipoles, the Mayer bond orders and the Hirshfeld charges, whose free atoms are spherical, spin-restricted Hartree–Fock ones.", "energies": "Single points on those structures in def2-TZVPD, with no counterpoise correction. ωB97M-V is the main method, and each molecule has the spin that is lowest in it. Open shells are unrestricted, and so is a singlet saddle, pair's complex or molecule with a partly filled d shell, where ωB97X-D3(BJ) finds that lower. Those states were tested for stability only in that functional, from which the others start. The d⁰ molecules of Cr, Ru and Os were tested too, unless a doubt says otherwise, but are taken as open shells only where all four functionals prefer that by 8 kJ/mol or more, since exact exchange favours it. Other singlet molecules are restricted and untested. r²SCAN has no exact exchange, and usually puts barriers too low. Spin–orbit coupling is left out, but for the levels of free O, OH and halogen atoms, which are from separate first-order PBE0 runs in our DFT code.", "CCSD(T)": "On restricted Hartree–Fock orbitals with a frozen core, in def2-TZVPP, plus MP2's change on going to def2-QZVPP. It isn't extrapolated to a complete basis. Transition metals' outer s and p shells, and the d shells of Ga to Br and In to I, are correlated in these valence bases with no counterpoise correction, which overbinds their saddles and complexes (by up to 26 kJ/mol, or 39%, in a few tests in MP2).", "thermal_terms": "Ideal gases at 1 bar, of rigid rotors with unscaled harmonic vibrations, each in one conformer. The entropy of modes under about 100 cm⁻¹ is damped by Grimme's formula. All the methods share these terms.", "rates": "Transition-state theory from the free reactants over each saddle, with Eckart's tunnelling. That is in series with their meeting, as hard spheres 5 Å across, and with the products' parting, by detailed balance with such a meeting (or for a single product, with its falling apart at kT/h). They're forward rates, in the limit of high pressure, with any complex in a steady state. An error of 10 kJ/mol changes one eightfold at 300 °C. The shared entropies' error can be tenfold too, and isn't in the spread."}, "known_errors": ["Against measurements on small molecules, ωB97M-V missed three of our five marks. Its reaction enthalpies are off by 7 kJ/mol on average (8%) in 27 cases with no transition metal, which passed, and by 20 (24%) in 14 with one, which missed. Its 16 rates of abstraction are off threefold on average, which passed. Its 12 other rates are off twentyfold, and their changes between like cases by 106%, which missed. The worst are its only two of transition metals: Ti(NMe2)4 with NH3 is ten million times too slow, for no known reason, and Fe(CO)4 with H2, which changes spin, 20,000 times too fast. Its 20 activation energies are off by 7 kJ/mol (42%), which missed. In that order CCSD(T), which lacks that Ti case, is off by 6%, 16%, elevenfold, eightfold and 21%. Four more cases have no calculated rate. Nearly all the rates are of silanes and germanes, and none is of Mo, W, Ru, Rh or Ir, nor of an exchange between centres, a silylation, an addition to an oxo or a transfer of O.", "In 47 random cases with a rate, most of them small, a separate search from other random starts gave one over ten times higher in 1 (2%), by 300,000 times, and over ten times lower in 2.", "DFT refines only the potential's lowest saddle for a stage, unless that fails. "], "molecules": {"TiCpCl3": {"spin": "singlet", "reacting_bonds": ["Ti–Cl 2.21 Å, order 1.14"], "dipole_D": 4.82, "symmetry_number": 1}, "GeH3": {"spin": "doublet", "dipole_D": 0.02, "symmetry_number": 3}, "TiCpCl2": {"spin": "doublet", "dipole_D": 3.92, "symmetry_number": 1}, "GeH3Cl": {"spin": "singlet", "reacting_bonds": ["Ge–Cl 2.15 Å, order 1.01"], "charges_e": ["Ge +0.33"], "dipole_D": 2.04, "symmetry_number": 3}}, "reaction_enthalpy_at_298_K_kJ_mol": {"ωB97M-V": -82.6, "PW6B95-D3(BJ)": -68.3, "PBE0-D3(BJ)": -63.3, "r²SCAN-D4": -29.3, "CCSD(T)": -53.8, "range": "53.3 kJ/mol, 90% of their mean size", "signs": "agree"}, "of_which_zero_point_kJ_mol": 5.5, "reaction_entropy_at_298_K_J_mol_K": 4.7, "ωB97M-V_reaction_free_energy_at_1_bar_kJ_mol": {"100 °C": -84.2, "200 °C": -84.3, "300 °C": -84.3, "400 °C": -84.3}, "paths": [{"whole_spin": "doublet", "tries": 208, "path": "The lowest found. A lower one may exist.", "stages": [{"saddle_between": "the reactants' complex and the products' complex, by descents in DFT", "imaginary_mode_cm-1": "331i", "enthalpy_over_the_free_reactants_at_298_K_kJ_mol": {"ωB97M-V": 6.2, "PW6B95-D3(BJ)": -9.0, "PBE0-D3(BJ)": -9.1, "r²SCAN-D4": -9.2, "range": "15.4 kJ/mol, 184% of their mean size", "signs": "differ"}, "of_which_zero_point_kJ_mol": 2.4, "entropy_at_298_K_J_mol_K": -156.3, "parting": ["Ti–Cl 2.22 Å, order 1.02"], "forming": ["Ge–Cl 3.04 Å, order 0.14"], "other_bonds_between_the_two": ["Ti–Ge 4.09 Å, order 0.14", "Cl–Ge 3.08 Å, order 0.12"], "charge_on_the_first_reactants_atoms_e": -0.01, "spin_on_them": 0.29, "structure_Å": "Ti 0.00 0.00 0.00; C 1.45 1.62 0.85; H 1.25 2.02 1.84; C 0.92 2.11 -0.37; H 0.25 2.96 -0.48; C 1.35 1.24 -1.41; H 1.06 1.31 -2.46; C 2.16 0.23 -0.83; H 2.62 -0.60 -1.36; C 2.22 0.46 0.56; H 2.71 -0.17 1.30; Cl -0.35 -0.77 2.04; Cl -1.94 0.90 -0.63; Cl -0.18 -1.76 -1.34; Ge -3.06 -1.34 -2.36; H -4.08 -0.31 -2.87; H -3.61 -2.09 -1.13; H -2.68 -2.32 -3.49"}], "lowest_complexes_found": [{"what": "the products' complex", "enthalpy_over_the_free_reactants_at_298_K_kJ_mol": {"ωB97M-V": -122.5, "PW6B95-D3(BJ)": -106.8, "PBE0-D3(BJ)": -98.9, "r²SCAN-D4": -59.7, "range": "62.8 kJ/mol, 65% of their mean size", "signs": "agree"}, "entropy_at_298_K_J_mol_K": -153.8, "parting": ["Ti–Cl 2.55 Å, order 0.41"], "forming": ["Ge–Cl 2.22 Å, order 0.78"], "charge_on_the_first_reactants_atoms_e": -0.25, "spin_on_them": 0.99}, {"what": "the reactants' complex", "enthalpy_over_the_free_reactants_at_298_K_kJ_mol": {"ωB97M-V": -7.2, "PW6B95-D3(BJ)": -10.2, "PBE0-D3(BJ)": -8.4, "r²SCAN-D4": -5.0, "range": "5.2 kJ/mol, of values near zero", "signs": "agree"}, "entropy_at_298_K_J_mol_K": -131.4, "parting": ["Ti–Cl 2.21 Å, order 1.10"], "forming": ["Ge–Cl 3.51 Å, order 0.03"], "charge_on_the_first_reactants_atoms_e": 0.03, "spin_on_them": 0.05}]}], "rates": {"°C": [100, 200, 300, 400], "log10_rate_constant_cm3_per_molecule_and_s": {"ωB97M-V": [-15.5, -15.3, -15.1, -14.9], "PW6B95-D3(BJ)": [-13.4, -13.6, -13.7, -13.7], "PBE0-D3(BJ)": [-13.4, -13.6, -13.7, -13.7], "r²SCAN-D4": [-13.4, -13.6, -13.7, -13.7], "range": [2.1, 1.7, 1.4, 1.2]}, "ωB97M-V_log10_chance_per_collision": [-6.0, -5.8, -5.6, -5.5], "ωB97M-V_limited_at_300_°C_by": "a saddle", "ωB97M-V_tunnelling_factor_at_the_highest_saddle": [1.1, 1.0, 1.0, 1.0]}, "run_times": ["search over shapes, conformers and spins, with the learned potential OrbMol-v2, 4 runs (4 to 14 atoms): 11 to 53 s each on 4 vCPUs (AMD EPYC, Intel Xeon).", "ωB97X-D3(BJ) relaxations and vibrations, and single points in four functionals, in PySCF, 2 runs (13 to 14 atoms): 940 to 989 s each on 8 vCPUs (AMD EPYC).", "ωB97X-D3(BJ) relaxations and vibrations, and single points in four functionals, in PySCF, 2 runs (4 to 5 atoms): 32 to 82 s each on 4 vCPUs (AMD EPYC).", "search for a reaction's path, with the learned potential OrbMol-v2, 2 runs (18 atoms): 525 to 542 s each on 16 vCPUs (AMD EPYC).", "ωB97X-D3(BJ) saddle search and vibrations, and single points in four functionals, in PySCF (18 atoms): 11,432 s on 16 vCPUs (AMD EPYC).", "ωB97X-D3(BJ) relaxation of a complex, its vibrations, and single points in four functionals, in PySCF, 2 runs (18 atoms): 3,978 to 6,076 s each on 16 vCPUs (AMD EPYC).", "CCSD(T) in a triple-zeta basis, and MP2 in that and a quadruple-zeta one, in PySCF, 2 runs (13 to 14 atoms): 2,905 to 15,247 s each on 32 vCPUs (AMD EPYC).", "CCSD(T) in a triple-zeta basis, and MP2 in that and a quadruple-zeta one, in PySCF, 2 runs (4 to 5 atoms): 41 to 65 s each on 4 vCPUs (AMD EPYC)."]}